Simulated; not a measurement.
{"formula": "Y3Al3Sn2", "space_group": "Cmcm", "property": "Bader charges", "method": {"name": "r²SCAN, with Bader's analysis of the density", "program": "our DFT code", "known_error": "In our tests on over 100 crystals, our DFT code's and VASP's mean charges of an element differed by 0.01 e in the median, and by about 0.3 e at most, in perchlorates, where our DFT code's match a calculation with all the electrons."}, "notes": ["Sites are numbered by element in the order of the structure's list, and are given only where an element's atoms differ by 0.05 e or more.", "A Bader charge is not an oxidation state: in a salt it's usually smaller, and in an alloy it also counts how the atoms share the space.", "Our own script averages the atoms' charges, and gives any maximum of the density on a bond between two like atoms of a non-metal or metalloid to those atoms.", "Electrons between the atoms, as in an electride, count as an atom's unless the density has a maximum there.", "The values leave out spin–orbit coupling."], "caution": "The crystal's structure or ground state is in some doubt; see the notes after the results.", "values": {"mean_charges_e": {"Y": 1.46, "Al": -0.25, "Sn": -1.81}, "charges_of_unlike_sites_e": {"Al1": -0.85, "Al2": 0.05}, "mean_basin_volumes_Å3": {"Y": 17.9, "Al": 21.8, "Sn": 35.1}}, "structure": {"cell": {"a": 4.43, "b": 11.195, "c": 15.265}, "sites": [["Y", "4c", 0, 0.1567, 0.25], ["Y", "8f", 0, 0.436, 0.1132], ["Al", "4c", 0, 0.8857, 0.25], ["Al", "8f", 0, 0.106, 0.0386], ["Sn", "8f", 0, 0.2754, 0.6086]], "relaxed_in": "r²SCAN", "starting_structure": "a guess, made by putting other elements into a known structure and scaling its cell"}, "ground_state": {"method": "r²SCAN", "program": "our DFT code", "energy_above_hull_meV_per_atom": 104, "magnetic_order": "none"}, "notes_on_the_results": {"notes": ["The remaining notes are on the crystal's structure and ground state.", "The crystal's relaxation moved far from the starting structure."]}, "run_times": {"this_property": ["Our DFT code, r²SCAN single point with Bader charges (16 atoms, 288 k-points): 17 s on 16 vCPUs (AMD EPYC)."]}}